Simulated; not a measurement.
{"subject": "Diffusion of S in place of Si, with one Si vacancy, along the coincidence interface of C54 TiSi2(001) with Si-terminated 3C-SiC(111)", "series": ["Vacancies, alone or with a guest, diffusing along the coincidence interface of C54 TiSi2(001) with Si-terminated 3C-SiC(111), in which the moving element changes", "Diffusion of S in place of Si, with one Si vacancy, along interfaces of TiSi2 (C54), in which the liner or cap changes"], "method": "Plane-wave PAW r²SCAN, at a cutoff of 390 eV, with no spin–orbit coupling, zero-point energy, tunnelling or entropy. The periodic cell has 119 sites and one defect, 8.2 Å from its images. Its size is fixed, as are the atoms at its second interface, 14.9 Å away through the TiSi2 and 10.3 Å on the other side. The perfect crystal's cell has 96 sites, and meshes that are about as dense. A learned potential proposed the defect's forms and the hops between them, some of several atoms at once, from 4.5 Å into the TiSi2, where heights are negative, to 1.0 Å beyond the interface. Any Si site of the SiC in that zone counted as the wire's do. The guest wasn't tried on the other sites of the SiC or inside that, where it may lie lower. An optimiser of ours then relaxed on r²SCAN's forces the forms that might be lowest, and the forms and saddles of the lowest routes, aiming at 0.03 eV/Å, on 6 k-points and with a Gaussian smearing of 0.25 eV. Those runs had no spin. It passed by those of the host's hops that the potential, corrected by the case's DFT results, put about 0.3 eV or more under their route's top. Hops in which atoms pass from site to site in a ring round the cell, or that take an antisite about half its width from the rest of the defect, were left out. Each relaxed hop was traced from end to end, in steps that move no atom by more than about 1 Å, so a short one may have no points but its ends and its top. No frequencies were calculated. Each energy is a single point on 39 k-points, with a search for lower electronic states, extrapolated from a smearing of 0.15 eV. There the program solves a few k-points and interpolates to the rest, and the search's trials take a coarser mesh. The other methods are such single points on r²SCAN's deciding structures, on 39 k-points, scaled to their own volume of TiSi2: PBEsol (390 eV, lengths × 0.996) and RPBE (390 eV, lengths × 1.0114). Lengths, charges and moments are r²SCAN's. A route is a chain of hops that carries S on without end, at least partly along the named direction, and its migration barrier is its highest point over that defect's lowest form. A guest and its vacancy or extra atom travel together, within about half the cell's width, so routes on which they part are left out. Of the host's atoms only Si was sent from site to site, so forms and routes with antisites weren't sought, though any that turned up count. They could raise or lower the barrier. Each migration barrier counts from the lowest state in its own cell, so where the interface binds the mover it can have a higher one than the crystal and still carry more.", "known_errors": "In random cases without a gap, a second search, twice as hard and on another potential, changed the easiest direction's value by 0.03 eV on average (2% of the mean value), and by over 0.1 eV in 4 of 32, and the other direction's by 0.02 eV on average (1% of the mean value), and by over 0.1 eV in 3 of 32. In tests, mostly of metals' grain boundaries, a new search in a cell of about twice the area changed the easiest direction's value by 0.15 eV on average (8% of the mean value), and by over 0.1 eV in 7 of 12, and the other direction's by 0.13 eV on average (6% of the mean value), and by over 0.1 eV in 3 of 11. One ordered boundary or interface at 0 K isn't a real one, which is more disordered and has many routes. ", "lab_check": "This sort missed its lab check, of activation energies along wires' interfaces. Differences between liners or caps were off by 0.39 eV, or 128% of their measured size. Real liners and caps are often amorphous, and ours are crystals.", "clean_interface": {"method": "r²SCAN", "surface_cells_of_wire_and_partner": [3, 7], "angle_between_their_shortest_lattice_vectors_deg": 10.7, "wire_strain_percent": 0, "partner_principal_strains_percent": [1.6, 1.0], "wire_thickness_A": 14.9, "partner_thickness_A": 10.3, "wire_atoms_in_a_full_layer": 9, "wire_atoms_added_at_the_interface": 0, "wires_outer_layers": [{"atoms": 9, "spacing_from_the_partners_first_layer_A": 2.26}], "pairs_across_the_interface": {"Si-C": {"shortest_A": 3.11}, "Si-Si": {"shortest_A": 2.36, "within_2.66_A": {"pairs_per_nm2": 10.2, "mean_A": 2.51}}, "Ti-C": {"shortest_A": 2.49, "within_2.83_A": {"pairs_per_nm2": 3.4, "mean_A": 2.57}}, "Ti-Si": {"shortest_A": 2.61, "within_3.25_A": {"pairs_per_nm2": 15.3, "mean_A": 2.81}}}, "work_of_separation_J_m2": 2.83, "parted_face": "The faces keep the interface's own arrangement or number of atoms, so they aren't both perfect.", "work_of_adhesion_against_a_perfect_face_J_m2": 2.8, "work_of_parting_one_layer_within_the_wire_J_m2": 2.85, "found_by": "learned potentials' searches over translations and the number of the wire's formula units, with the lowest forms relaxed in r²SCAN. The orientation and termination were chosen, and the interface was kept sharp.", "antisites": "The clean interface already has Ti on a site of the crystal's Si (0.8 Å from the plane) and Si on a site of the crystal's Ti (1.4 Å from the plane). Sites here are named by their atoms in the clean cell. So a guest or vacancy in such an atom's place is really on the other sublattice, and its binding includes that antisite's removal, while the other element in its place restores the crystal's order."}, "in_the_perfect_crystal": [{"defect": "S in place of Si, with one Si vacancy", "searched": {"PET-MAD": {"starts": 48, "forms": 20, "paths": 64}, "r²SCAN": {"forms": 6, "paths": 5, "further_tops_looked_at": 1}}, "forms": [{"form": "A", "S": {"neighbours_A": {"Ti": [2.46, 2.48, 2.57, 2.7, 2.75], "Si": [2.64, 2.71, 2.86, 2.94]}, "next_atom_beyond_those_A": 3.18, "Voronoi_volume_A3": 15.5, "from_the_nearest_Si_site_A": 0.05, "Bader_charge_e": -1.17}, "emptiest_Si_site_before_it_was_emptied": {"neighbours_A": {"Si": [2.52, 2.52, 2.67, 2.79, 2.79, 3.19, 3.19, 3.19, 3.19], "Ti": [2.55, 2.55, 2.74, 2.74, 2.78]}, "next_atom_beyond_those_A": 4.18, "Voronoi_volume_A3": 13.9}, "nearest_atom_to_that_site_now_A": 2.47, "S_to_that_A": 2.49, "over_the_lowest_form_eV": {"r²SCAN": 0.0}}, {"form": "B", "S": {"neighbours_A": {"Ti": [2.43, 2.5, 2.6, 2.65, 2.85], "Si": [2.55, 2.74, 2.83, 2.99]}, "next_atom_beyond_those_A": 3.14, "Voronoi_volume_A3": 15.2, "from_the_nearest_Si_site_A": 0.17, "Bader_charge_e": -1.19}, "emptiest_Si_site_before_it_was_emptied": {"neighbours_A": {"Si": [2.52, 2.52, 2.67, 2.79, 2.79, 3.19, 3.19, 3.19, 3.19], "Ti": [2.55, 2.55, 2.74, 2.74, 2.78]}, "next_atom_beyond_those_A": 4.18, "Voronoi_volume_A3": 13.9}, "nearest_atom_to_that_site_now_A": 2.5, "S_to_that_A": 2.62, "over_the_lowest_form_eV": {"r²SCAN": 0.19}}, {"form": "C", "S": {"neighbours_A": {"Ti": [2.51, 2.51, 2.6, 2.6, 2.85], "Si": [2.58, 2.58, 2.97, 2.97]}, "next_atom_beyond_those_A": 3.21, "Voronoi_volume_A3": 15.7, "from_the_nearest_Si_site_A": 0.16, "Bader_charge_e": -1.16}, "emptiest_Si_site_before_it_was_emptied": {"neighbours_A": {"Si": [2.52, 2.52, 2.67, 2.79, 2.79, 3.19, 3.19, 3.19, 3.19], "Ti": [2.55, 2.55, 2.74, 2.74, 2.78]}, "next_atom_beyond_those_A": 4.18, "Voronoi_volume_A3": 13.9}, "nearest_atom_to_that_site_now_A": 2.52, "S_to_that_A": 2.52, "over_the_lowest_form_eV": {"r²SCAN": 0.5}}, {"form": "D", "S": {"neighbours_A": {"Ti": [2.47, 2.48, 2.63, 2.67, 2.74], "Si": [2.62, 2.64, 2.76, 2.92, 2.93]}, "next_atom_beyond_those_A": 3.21, "Voronoi_volume_A3": 14.2, "from_the_nearest_Si_site_A": 0.04, "Bader_charge_e": -1.15}, "emptiest_Si_site_before_it_was_emptied": {"neighbours_A": {"Si": [2.52, 2.52, 2.67, 2.79, 2.79, 3.19, 3.19, 3.19, 3.19], "Ti": [2.55, 2.55, 2.74, 2.74, 2.78]}, "next_atom_beyond_those_A": 4.18, "Voronoi_volume_A3": 13.9}, "nearest_atom_to_that_site_now_A": 2.52, "S_to_that_A": 4.72, "over_the_lowest_form_eV": {"r²SCAN": 0.61}}], "main_hops": [{"hop": 1, "between_forms": ["B", "B"], "atoms_that_move_A": [["S", 2.46]], "S_at_the_top": {"neighbours_A": {"Si": [2.39, 2.58], "Ti": [2.44, 2.45, 2.47, 2.64]}, "next_atom_beyond_those_A": 3.27, "Voronoi_volume_A3": 16.6, "Bader_charge_e": -1.28}, "top_over_its_two_ends_eV": {"r²SCAN": [0.43, 0.43]}, "top_over_the_lowest_form_eV": {"r²SCAN": 0.62}}, {"hop": 2, "between_forms": ["one that isn't listed", "D"], "atoms_that_move_A": [["Si", 2.58]], "Si_at_the_top": {"neighbours_A": {"Si": [2.29, 2.44], "Ti": [2.51, 2.51, 2.6, 2.7]}, "next_atom_beyond_those_A": 3.21, "Voronoi_volume_A3": 16.7, "Bader_charge_e": -0.71}, "top_over_the_lowest_form_eV": {"r²SCAN": 0.89}}, {"hop": 3, "between_forms": ["C", "D"], "atoms_that_move_A": [["Si", 2.57]], "Si_at_the_top": {"neighbours_A": {"Si": [2.3, 2.37], "Ti": [2.5, 2.52, 2.54, 2.76]}, "next_atom_beyond_those_A": 3.09, "Voronoi_volume_A3": 16.8, "Bader_charge_e": -0.74}, "top_over_its_two_ends_eV": {"r²SCAN": [0.39, 0.29]}, "top_over_the_lowest_form_eV": {"r²SCAN": 0.89}}], "lowest_route_in_any_direction": {"hops_in_a_repeat": 18, "repeat_A": 4.78, "highest_hop": 3, "migration_barrier_eV": {"r²SCAN": 0.89, "PBEsol": 0.99, "RPBE": 0.89}}}], "at_the_interface": [{"defect": "S in place of Si, with one Si vacancy", "searched": {"PET-MAD": {"starts": 164, "forms": 143, "paths": 479}, "r²SCAN": {"forms": 51, "paths": 34, "further_tops_looked_at": 61}}, "forms": [{"form": "A", "S": {"height_A": -0.91, "neighbours_A": {"Si": [2.24], "Ti": [2.47, 2.47, 2.56, 2.77]}, "next_atom_beyond_those_A": 3.05, "Voronoi_volume_A3": 17.5, "from_the_nearest_Si_site_A": 0.37, "Bader_charge_e": -1.43}, "emptiest_Si_site_before_it_was_emptied": {"height_A": -1.18, "neighbours_A": {"Ti": [2.53, 2.62, 2.68], "Si": [2.54, 2.56, 2.58, 2.58, 2.91, 3.11, 3.12]}, "next_atom_beyond_those_A": 3.2, "Voronoi_volume_A3": 14.8}, "nearest_atom_to_that_site_now_A": 2.37, "S_to_that_A": 2.38, "over_the_lowest_form_eV": {"r²SCAN": 0.0}}, {"form": "B", "S": {"height_A": -1.39, "neighbours_A": {"Ti": [2.36, 2.47, 2.55], "Si": [2.4]}, "next_atom_beyond_those_A": 2.92, "Voronoi_volume_A3": 16.4, "from_the_nearest_Si_site_A": 0.39, "Bader_charge_e": -1.19}, "emptiest_Si_site_before_it_was_emptied": {"height_A": -1.41, "neighbours_A": {"Si": [2.42, 2.46, 2.56, 2.62, 2.86, 2.99], "Ti": [2.65, 2.68]}, "next_atom_beyond_those_A": 3.12, "Voronoi_volume_A3": 15.4}, "nearest_atom_to_that_site_now_A": 2.13, "S_to_that_A": 2.74, "over_the_lowest_form_eV": {"r²SCAN": 0.04}}, {"form": "C", "S": {"height_A": -0.92, "neighbours_A": {"Si": [2.29, 2.77], "Ti": [2.45, 2.59, 2.61, 2.85]}, "next_atom_beyond_those_A": 3.05, "Voronoi_volume_A3": 16.8, "from_the_nearest_Si_site_A": 0.41, "Bader_charge_e": -1.3}, "emptiest_Si_site_before_it_was_emptied": {"height_A": -1.18, "neighbours_A": {"Ti": [2.53, 2.62, 2.68], "Si": [2.54, 2.56, 2.58, 2.58, 2.91, 3.11, 3.12]}, "next_atom_beyond_those_A": 3.2, "Voronoi_volume_A3": 14.8}, "nearest_atom_to_that_site_now_A": 2.43, "S_to_that_A": 3.01, "over_the_lowest_form_eV": {"r²SCAN": 0.66}}, {"form": "D", "S": {"height_A": -0.92, "neighbours_A": {"Si": [2.24, 2.32], "Ti": [2.53, 2.64, 2.77]}, "next_atom_beyond_those_A": 3.06, "Voronoi_volume_A3": 17.2, "from_the_nearest_Si_site_A": 0.24, "Bader_charge_e": -1.42}, "emptiest_Si_site_before_it_was_emptied": {"height_A": -3.27, "neighbours_A": {"Si": [2.53, 2.54, 2.67, 2.73, 2.94, 2.97, 3.19, 3.23, 3.26], "Ti": [2.55, 2.68, 2.69, 2.76, 2.8]}, "next_atom_beyond_those_A": 4.11, "Voronoi_volume_A3": 14.2}, "nearest_atom_to_that_site_now_A": 2.49, "S_to_that_A": 2.66, "over_the_lowest_form_eV": {"r²SCAN": 1.49}}, {"form": "E", "S": {"height_A": -1.24, "neighbours_A": {"Ti": [2.39, 2.42, 2.49], "Si": [2.58, 2.7, 2.82]}, "next_atom_beyond_those_A": 3.02, "Voronoi_volume_A3": 15.8, "from_the_nearest_Si_site_A": 0.29, "Bader_charge_e": -1.11}, "emptiest_Si_site_before_it_was_emptied": {"height_A": -1.18, "neighbours_A": {"Si": [2.43, 2.5, 2.7], "Ti": [2.55, 2.55, 2.66, 2.68]}, "next_atom_beyond_those_A": 2.99, "Voronoi_volume_A3": 14.9}, "nearest_atom_to_that_site_now_A": 2.34, "S_to_that_A": 3.09, "over_the_lowest_form_eV": {"r²SCAN": 1.88}}, {"form": "F", "S": {"height_A": -0.94, "neighbours_A": {"Si": [2.23, 2.63, 2.84], "Ti": [2.43, 2.52, 2.7]}, "next_atom_beyond_those_A": 3.17, "Voronoi_volume_A3": 16.1, "from_the_nearest_Si_site_A": 0.32, "Bader_charge_e": -1.34}, "emptiest_Si_site_before_it_was_emptied": {"height_A": -3.35, "neighbours_A": {"Si": [2.49, 2.55, 2.67, 2.77, 2.89, 3.1, 3.14, 3.17, 3.21], "Ti": [2.51, 2.52, 2.7, 2.8, 2.8]}, "next_atom_beyond_those_A": 4.15, "Voronoi_volume_A3": 13.9}, "nearest_atom_to_that_site_now_A": 2.39, "S_to_that_A": 3.06, "over_the_lowest_form_eV": {"r²SCAN": 2.22}}], "main_hops": [{"hop": 1, "between_forms": ["C", "E"], "atoms_that_move_A": [["S", 2.86]], "S_at_the_top": {"height_A": -0.85, "neighbours_A": {"Si": [2.34, 2.93, 2.95, 2.98, 2.98], "Ti": [2.47, 2.71, 2.77]}, "next_atom_beyond_those_A": 3.02, "Voronoi_volume_A3": 17.4, "Bader_charge_e": -1.22}, "top_over_its_two_ends_eV": {"r²SCAN": [1.58, 0.35]}, "top_over_the_lowest_form_eV": {"r²SCAN": 2.23}}, {"hop": 2, "between_forms": ["F", "one that isn't listed"], "atoms_that_move_A": [["Si", 2.53]], "Si_at_the_top": {"height_A": -3.2, "neighbours_A": {"Si": [2.39, 2.41, 2.66, 2.92, 2.98], "Ti": [2.45, 2.56, 2.65]}, "next_atom_beyond_those_A": 3.24, "Voronoi_volume_A3": 15.7, "Bader_charge_e": -0.58}, "top_over_the_lowest_form_eV": {"r²SCAN": 2.36}}, {"hop": 3, "between_forms": ["one that isn't listed", "one that isn't listed"], "atoms_that_move_A": [["Si", 3.07]], "Si_at_the_top": {"height_A": -1.13, "neighbours_A": {"S": [2.24], "Si": [2.32, 2.42], "Ti": [2.57]}, "next_atom_beyond_those_A": 2.85, "Voronoi_volume_A3": 17.6, "Bader_charge_e": -0.17}, "top_over_the_lowest_form_eV": {"r²SCAN": 2.39}}, {"hop": 4, "between_forms": ["F", "D"], "atoms_that_move_A": [["Si", 2.42]], "Si_at_the_top": {"height_A": -3.51, "neighbours_A": {"Si": [2.35, 2.62, 2.87], "Ti": [2.52, 2.62, 2.64], "S": [2.74]}, "next_atom_beyond_those_A": 3.16, "Voronoi_volume_A3": 16.7, "Bader_charge_e": -0.56}, "top_over_its_two_ends_eV": {"r²SCAN": [0.19, 0.92]}, "top_over_the_lowest_form_eV": {"r²SCAN": 2.41}}], "lowest_route_along_[110]": {"hops_in_a_repeat": 28, "repeat_A": {"[110]": 7.16, "the normal to [110]": 4.13}, "highest_hop": 4, "migration_barrier_eV": {"r²SCAN": 2.41, "PBEsol": 2.41, "RPBE": 2.22}}, "lowest_route_along_the_normal_to_[110]": {"hops_in_a_repeat": 28, "repeat_A": {"[110]": 7.16, "the normal to [110]": 4.13}, "highest_hop": 4, "migration_barrier_eV": {"r²SCAN": 2.41, "PBEsol": 2.41, "RPBE": 2.22}}}], "result": {"in the perfect crystal": {"migration_barrier_eV": {"r²SCAN": 0.89, "PBEsol": 0.99, "RPBE": 0.89}}, "along [110]": {"migration_barrier_eV": {"r²SCAN": 2.41, "PBEsol": 2.41, "RPBE": 2.22}}, "along the normal to [110]": {"migration_barrier_eV": {"r²SCAN": 2.41, "PBEsol": 2.41, "RPBE": 2.22}}, "segregation_energy_eV_negative_if_bound": {"r²SCAN": -2.49, "PBEsol": -2.35, "RPBE": -2.27}, "easiest_top_over_the_lowest_state_in_the_perfect_crystal_eV": {"r²SCAN": -0.09, "PBEsol": 0.07, "RPBE": -0.05}, "easiest_direction_less_the_perfect_crystal_eV": {"r²SCAN": 1.52, "PBEsol": 1.42, "RPBE": 1.34}, "agreement": "The methods agree on the sign. In r²SCAN, PBEsol and RPBE the migration barrier is higher along the interface. They span 0.18 eV, or 12% of the largest.", "with_the_segregation_energy_counted": {"about": "That difference plus the segregation energy is the change in the activation energy of the flux that this defect carries, while it's dilute and in equilibrium with the perfect crystal. A strongly bound one soon fills its sites, and then gains less. Another defect may carry more.", "easiest_direction_less_the_perfect_crystal_eV": {"r²SCAN": -0.98, "PBEsol": -0.92, "RPBE": -0.93}, "agreement": "The methods agree on the sign. In r²SCAN, PBEsol and RPBE that flux has a lower activation energy along the interface. They span 0.06 eV, or 6% of the largest."}, "log10_rates": {"about": "The common logarithm of (kT/h) exp(−E/kT), per second, with that migration barrier as E. The prefactor is assumed, and entropies and correlation are left out, so it may be off by a few powers of ten. It's for a defect that is already there.", "at_100_C": {"easiest direction": {"r²SCAN": -19.7, "PBEsol": -19.7, "RPBE": -17.1, "spread": 2.6}, "perfect crystal": {"r²SCAN": 0.9, "PBEsol": -0.5, "RPBE": 0.9, "spread": 1.4}}, "at_400_C": {"easiest direction": {"r²SCAN": -4.9, "PBEsol": -4.9, "RPBE": -3.5, "spread": 1.4}, "perfect crystal": {"r²SCAN": 6.5, "PBEsol": 5.7, "RPBE": 6.5, "spread": 0.8}}}}, "structures": {"of": "S in place of Si, with one Si vacancy, at the interface, relaxed in r²SCAN", "cell_A": [[7.1153, 4.1324, 0.0], [-7.1577, 4.1324, 0.0], [-0.29, -1.2874, 25.1803]], "interface_at_z_A": 12.59, "symbols": "Ti Ti Ti C C C C C C C Si Si Si Si Si Si Si Si Si Si Si Si Si Ti Ti Ti Ti Ti Ti Ti Ti Ti Ti Ti Ti Ti Ti Ti Ti Ti C C C C C C C C C C C C C C C C C C C C C Ti Si Si Si Si Si Si Si Si Si Si Si Si Si Si Si Si Si Si Si Si Si Si Si Si Si Si Si Si Si Si Si Si Si Si Si Si Si Si Si Si Si Si Si Si Si Si Si Si Si Si Si Si Si Si Si S", "lowest_form_A": [[0.91, 5.34, 23.76], [-1.34, 1.06, 23.67], [3.35, 1.14, 23.97], [0.28, 1.77, 21.86], [3.36, 1.15, 21.79], [2.33, 4.12, 21.94], [-0.73, 4.65, 21.86], [5.43, 3.49, 21.93], [-2.76, 2.28, 21.94], [-5.85, 2.92, 21.94], [0.93, 2.02, 23.76], [2.78, 3.62, 23.83], [5.71, 2.69, 23.83], [1.05, -0.41, 23.82], [-3.17, 2.8, 23.84], [-1.38, 4.42, 23.72], [-0.02, -0.04, 21.26], [-4.13, 3.52, 21.3], [2.01, 2.32, 21.26], [-1.06, 2.91, 21.24], [-2.12, 5.86, 21.26], [4.02, 4.67, 21.3], [0.96, 5.28, 21.22], [0.11, 4.54, 0.62], [4.78, 4.55, 0.74], [-4.57, 4.51, 0.74], [2.51, 4.58, 2.92], [0.17, 0.42, 2.91], [-2.23, 4.52, 2.91], [1.36, 2.52, 5.03], [-1.02, 6.65, 5.02], [-3.38, 2.53, 5.03], [3.79, 2.54, 7.18], [1.39, 6.67, 7.18], [-0.96, 2.53, 7.1], [-4.49, 4.64, 9.37], [0.27, 4.67, 9.34], [4.98, 4.64, 9.25], [2.76, 4.7, 11.38], [5.59, 3.31, 11.76], [-3.86, 5.21, 14.42], [-0.78, 4.6, 14.4], [5.36, 3.43, 14.29], [2.28, 4.06, 14.28], [-5.87, 2.85, 14.4], [0.28, 1.7, 14.29], [-2.8, 2.27, 14.42], [-2.47, 4.06, 16.9], [0.61, 3.46, 16.85], [-0.44, 6.42, 16.86], [3.67, 2.89, 16.85], [-4.49, 1.69, 16.88], [1.63, 0.52, 16.88], [-1.42, 1.1, 16.84], [-1.1, 2.88, 19.36], [1.97, 2.32, 19.36], [0.94, 5.25, 19.36], [-2.11, 5.86, 19.37], [4.02, 4.66, 19.4], [-4.15, 3.46, 19.39], [-0.04, -0.05, 19.37], [-1.98, 4.6, 11.33], [2.43, 3.12, 0.89], [2.52, 6.01, 0.75], [0.04, 7.28, 0.8], [0.15, 1.8, 0.77], [-2.28, 3.05, 0.75], [-2.24, 5.96, 0.89], [2.56, 1.78, 2.92], [4.89, 3.19, 2.92], [0.18, 5.93, 2.86], [-4.66, 3.16, 2.92], [-2.17, 1.8, 2.91], [0.11, 3.17, 2.86], [-3.42, 5.26, 5.05], [3.76, 3.9, 5.03], [1.32, 5.27, 5.05], [-5.73, 3.92, 5.04], [-1.02, 1.13, 5.01], [-0.97, 3.94, 5.02], [-3.32, 3.94, 7.18], [-1.03, 5.27, 7.18], [1.43, 3.94, 7.16], [3.75, 5.26, 7.14], [6.18, 3.95, 7.12], [1.38, 1.14, 7.18], [-2.03, 3.2, 9.29], [-2.11, 6.08, 9.33], [2.55, 3.24, 9.35], [2.72, 6.04, 9.26], [0.08, 7.42, 9.22], [0.33, 2.05, 9.22], [-4.11, 3.16, 11.47], [-2.01, 1.92, 11.44], [3.16, 2.11, 11.43], [-4.17, 3.43, 13.77], [-1.16, 2.83, 13.69], [-2.18, 5.74, 13.74], [2.01, 2.26, 13.65], [0.88, 5.24, 13.84], [-0.02, -0.08, 13.72], [4.03, 4.67, 13.7], [-2.79, 2.28, 16.27], [0.28, 1.7, 16.22], [-0.78, 4.63, 16.28], [-3.84, 5.24, 16.27], [2.3, 4.06, 16.23], [-5.86, 2.88, 16.28], [5.37, 3.46, 16.21], [-1.41, 1.11, 18.74], [1.65, 0.53, 18.77], [0.61, 3.47, 18.74], [-2.46, 4.07, 18.77], [3.68, 2.9, 18.75], [-4.47, 1.7, 18.76], [-0.43, 6.44, 18.75], [0.59, 0.57, 11.04], [0.33, 5.43, 11.68]], "top_of_the_easiest_route_A": [[0.91, 5.34, 23.76], [-1.34, 1.06, 23.67], [3.35, 1.14, 23.97], [0.28, 1.77, 21.86], [3.36, 1.15, 21.79], [2.33, 4.12, 21.94], [-0.73, 4.65, 21.86], [5.43, 3.49, 21.93], [-2.76, 2.28, 21.94], [-5.85, 2.92, 21.94], [0.93, 2.02, 23.76], [2.78, 3.62, 23.83], [5.71, 2.69, 23.83], [1.05, -0.41, 23.82], [-3.17, 2.8, 23.84], [-1.38, 4.42, 23.72], [-0.02, -0.04, 21.26], [-4.13, 3.52, 21.3], [2.01, 2.32, 21.26], [-1.06, 2.91, 21.24], [-2.12, 5.86, 21.26], [4.02, 4.67, 21.3], [0.96, 5.28, 21.22], [0.07, 4.5, 0.62], [4.75, 4.52, 0.74], [-4.6, 4.47, 0.74], [2.45, 4.53, 2.92], [0.11, 0.37, 2.92], [-2.3, 4.47, 2.91], [1.28, 2.45, 5.03], [-1.1, 6.56, 5.05], [-3.46, 2.47, 5.04], [3.7, 2.47, 7.21], [1.27, 6.58, 7.24], [-1.15, 2.46, 7.11], [-4.77, 4.59, 9.5], [0.26, 4.6, 9.28], [4.93, 4.49, 9.26], [2.39, 4.5, 11.65], [5.38, 3.3, 11.82], [-3.84, 5.24, 14.4], [-0.72, 4.67, 14.46], [5.39, 3.44, 14.25], [2.33, 4.11, 14.28], [-5.84, 2.92, 14.4], [0.3, 1.73, 14.29], [-2.74, 2.33, 14.39], [-2.44, 4.09, 16.9], [0.64, 3.49, 16.85], [-0.42, 6.46, 16.87], [3.69, 2.92, 16.83], [-4.46, 1.72, 16.86], [1.65, 0.55, 16.88], [-1.39, 1.12, 16.83], [-1.08, 2.9, 19.35], [1.99, 2.34, 19.36], [0.96, 5.27, 19.36], [-2.1, 5.87, 19.37], [4.03, 4.67, 19.39], [-4.14, 3.48, 19.39], [-0.03, -0.04, 19.38], [-2.25, 4.32, 11.33], [2.4, 3.08, 0.89], [2.49, 5.98, 0.76], [0.01, 7.24, 0.8], [0.13, 1.76, 0.78], [-2.32, 3.01, 0.74], [-2.26, 5.92, 0.89], [2.5, 1.74, 2.92], [4.84, 3.13, 2.92], [0.12, 5.88, 2.88], [-4.72, 3.12, 2.92], [-2.23, 1.74, 2.92], [0.05, 3.12, 2.86], [-3.52, 5.18, 5.07], [3.68, 3.79, 5.01], [1.24, 5.2, 5.06], [-5.81, 3.83, 5.07], [-1.1, 1.04, 5.03], [-1.05, 3.87, 5.02], [-3.44, 3.91, 7.24], [-1.19, 5.13, 7.22], [1.33, 3.85, 7.14], [3.67, 5.13, 7.1], [6.12, 3.86, 7.15], [1.28, 1.05, 7.19], [-2.23, 5.89, 9.39], [2.46, 3.19, 9.38], [3.14, 6.26, 9.08], [-0.04, 7.2, 9.46], [0.13, 1.99, 9.14], [-2.28, 1.67, 11.35], [3.09, 2.06, 11.44], [0.04, 5.65, 11.54], [-4.14, 3.47, 13.84], [-1.06, 2.98, 13.69], [-2.13, 5.68, 13.7], [2.02, 2.31, 13.65], [0.9, 5.3, 13.79], [-0.0, -0.05, 13.68], [4.07, 4.72, 13.72], [-2.76, 2.32, 16.27], [0.3, 1.72, 16.21], [-0.74, 4.67, 16.3], [-3.81, 5.26, 16.27], [2.33, 4.09, 16.21], [-5.84, 2.91, 16.28], [5.39, 3.48, 16.19], [-1.4, 1.13, 18.74], [1.66, 0.55, 18.77], [0.63, 3.49, 18.74], [-2.45, 4.09, 18.77], [3.69, 2.91, 18.75], [-4.45, 1.72, 18.76], [-0.42, 6.46, 18.75], [0.07, 3.19, 11.4], [0.25, 0.69, 11.1], [-4.31, 2.97, 11.67]]}, "run_times": ["search for forms and paths on the learned potential PET-MAD (118 atoms): 2,071 s on 16 vCPUs (AMD EPYC).", "r²SCAN relaxations of forms, paths and saddles in the DFT code, 24 runs (118 atoms): 9 to 228 s each on one H100.", "force constants on the learned potential PET-MAD, from which DFT's optimiser starts, 15 runs (118 atoms): 29 to 219 s each on 8 vCPUs (AMD EPYC, Intel Xeon).", "search for forms and paths on the learned potential PET-MAD, 18 runs (95 to 118 atoms): 3 to 708 s each on 8 vCPUs (AMD EPYC, Intel Xeon).", "r²SCAN single point, with a search for lower electronic states, in the DFT code, 19 runs (95 to 119 atoms): 232 to 818 s each on 8 vCPUs (AMD EPYC, AMD EPYC 9755, Intel Xeon).", "PBEsol stresses of the perfect crystal, for its lattice, in the DFT code (6 atoms): 76 s on 16 vCPUs (AMD EPYC).", "PBEsol single point, with a search for lower electronic states, in the DFT code, 9 runs (95 to 119 atoms): 173 to 398 s each on 8 vCPUs (AMD EPYC, AMD EPYC 9755, Intel Xeon).", "RPBE stresses of the perfect crystal, for its lattice, in the DFT code (6 atoms): 59 s on 16 vCPUs (AMD EPYC).", "RPBE single point, with a search for lower electronic states, in the DFT code, 9 runs (95 to 119 atoms): 114 to 300 s each on 8 vCPUs (AMD EPYC, AMD EPYC 9755, Intel Xeon).", "r²SCAN relaxations of forms, paths and saddles in the DFT code, 7 runs (95 atoms): 122 to 895 s each on 8 vCPUs (AMD EPYC 9755, Intel Xeon)."]}